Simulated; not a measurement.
{"reaction": "Ti(NH2)2Br2 + NH3 → Ti(NH2)3Br + HBr", "what": "Protolysis in the gas: the NH2 of NH3 takes the place of Br on Ti, and that leaves with its H.", "about": "One reaction of two uncharged molecules in the gas. The first is a precursor for atomic layer or chemical vapour deposition, a fragment of one or the product of its earlier exchanges, and the other a co-reactant, etchant, by-product or radical that it may meet. Such reactions run where doses overlap, and are only analogues of those on a surface. The reaction was listed by rule, so the same pair may react faster in another way, and its molecules may never have been made. Each is taken as a monomer, though some, such as BH3 and many of Al's, dimerise. Formulas show which atoms are joined, and no multiple bonds.", "method": {"program": "PySCF 2.15.1, in Gaussian basis sets with density fitting. Elements beyond Kr have scalar-relativistic core potentials, and lighter ones no relativity.", "search": "The learned potential OrbMol-v2 searched each molecule's shapes, conformers and spins. It sought the path from random guesses with the bonds half made, and by drawing the free molecules together, and followed each saddle down on both sides. Isomers of one complex are taken to interconvert freely.", "structures": "The lowest few forms of each molecule and the lowest path's saddles were relaxed in ωB97X-D3(BJ), in def2-TZVP with def2-SVP on C and H. So were that path's intermediates, and the reactants' complex and the deepest one where the potential binds them by over 34 kJ/mol, in one whole spin. That functional also gave the harmonic vibrations (by finite differences), the dipoles, the Mayer bond orders and the Hirshfeld charges, whose free atoms are spherical, spin-restricted Hartree–Fock ones.", "energies": "Single points on those structures in def2-TZVPD, with no counterpoise correction. ωB97M-V is the main method, and each molecule has the spin that is lowest in it. Open shells are unrestricted, and so is a singlet saddle, pair's complex or molecule with a partly filled d shell, where ωB97X-D3(BJ) finds that lower. Those states were tested for stability only in that functional, from which the others start. The d⁰ molecules of Cr, Ru and Os were tested too, unless a doubt says otherwise, but are taken as open shells only where all four functionals prefer that by 8 kJ/mol or more, since exact exchange favours it. Other singlet molecules are restricted and untested. r²SCAN has no exact exchange, and usually puts barriers too low. Spin–orbit coupling is left out, but for the levels of free O, OH and halogen atoms, which are from separate first-order PBE0 runs in our DFT code.", "CCSD(T)": "On restricted Hartree–Fock orbitals with a frozen core, in def2-TZVPP, plus MP2's change on going to def2-QZVPP. It isn't extrapolated to a complete basis. Transition metals' outer s and p shells, and the d shells of Ga to Br and In to I, are correlated in these valence bases with no counterpoise correction, which overbinds their saddles and complexes (by up to 26 kJ/mol, or 39%, in a few tests in MP2).", "thermal_terms": "Ideal gases at 1 bar, of rigid rotors with unscaled harmonic vibrations, each in one conformer. The entropy of modes under about 100 cm⁻¹ is damped by Grimme's formula. All the methods share these terms.", "rates": "Transition-state theory from the free reactants over each saddle, with Eckart's tunnelling. That is in series with their meeting, as hard spheres 5 Å across, and with the products' parting, by detailed balance with such a meeting (or for a single product, with its falling apart at kT/h). They're forward rates, in the limit of high pressure, with any complex in a steady state. An error of 10 kJ/mol changes one eightfold at 300 °C. The shared entropies' error can be tenfold too, and isn't in the spread."}, "known_errors": ["Against measurements on small molecules, ωB97M-V missed three of our five marks. Its reaction enthalpies are off by 7 kJ/mol on average (8%) in 27 cases with no transition metal, which passed, and by 20 (24%) in 14 with one, which missed. Its 16 rates of abstraction are off threefold on average, which passed. Its 12 other rates are off twentyfold, and their changes between like cases by 106%, which missed. The worst are its only two of transition metals: Ti(NMe2)4 with NH3 is ten million times too slow, for no known reason, and Fe(CO)4 with H2, which changes spin, 20,000 times too fast. Its 20 activation energies are off by 7 kJ/mol (42%), which missed. In that order CCSD(T), which lacks that Ti case, is off by 6%, 16%, elevenfold, eightfold and 21%. Four more cases have no calculated rate. Nearly all the rates are of silanes and germanes, and none is of Mo, W, Ru, Rh or Ir, nor of an exchange between centres, a silylation, an addition to an oxo or a transfer of O.", "In 47 random cases with a rate, most of them small, a separate search from other random starts gave one over ten times higher in 1 (2%), by 300,000 times, and over ten times lower in 2.", "DFT refines only the potential's lowest saddle for a stage, unless that fails. "], "molecules": {"Ti(NH2)2Br2": {"spin": "singlet", "reacting_bonds": ["Ti–Br 2.36 Å, order 1.04"], "dipole_D": 3.71, "symmetry_number": 1}, "NH3": {"spin": "singlet", "reacting_bonds": ["H–N 1.01 Å, order 1.00"], "dipole_D": 1.7, "symmetry_number": 3}, "Ti(NH2)3Br": {"spin": "singlet", "reacting_bonds": ["Ti–N 1.87 Å, order 1.19"], "dipole_D": 3.29, "symmetry_number": 3}, "HBr": {"spin": "singlet", "reacting_bonds": ["H–Br 1.42 Å, order 0.99"], "dipole_D": 0.95, "symmetry_number": 1}}, "reaction_enthalpy_at_298_K_kJ_mol": {"ωB97M-V": 73.4, "PW6B95-D3(BJ)": 81.7, "PBE0-D3(BJ)": 81.1, "r²SCAN-D4": 82.1, "CCSD(T)": 78.6, "range": "8.7 kJ/mol, 11% of their mean size", "signs": "agree"}, "of_which_zero_point_kJ_mol": -10.3, "reaction_entropy_at_298_K_J_mol_K": -8.4, "ωB97M-V_reaction_free_energy_at_1_bar_kJ_mol": {"100 °C": 76.2, "200 °C": 76.2, "300 °C": 76.0, "400 °C": 75.5}, "paths": [{"whole_spin": "singlet", "tries": 276, "path": "The lowest found. A lower one may exist.", "stages": [{"saddle_between": "the reactants' complex and the products' complex, by descents in DFT", "imaginary_mode_cm-1": "150i", "enthalpy_over_the_free_reactants_at_298_K_kJ_mol": {"ωB97M-V": 50.4, "PW6B95-D3(BJ)": 55.4, "PBE0-D3(BJ)": 42.2, "r²SCAN-D4": 41.8, "CCSD(T)": 53.4, "range": "13.6 kJ/mol, 28% of their mean size", "signs": "agree"}, "of_which_zero_point_kJ_mol": -5.8, "entropy_at_298_K_J_mol_K": -151.1, "parting": ["Ti–Br 4.07 Å, order 0.05", "H–N 1.58 Å, order 0.20"], "forming": ["Ti–N 1.94 Å, order 0.93", "H–Br 1.54 Å, order 0.78"], "charge_on_the_first_reactants_atoms_e": -0.06, "structure_Å": "Ti 0.00 0.00 0.00; Br -2.53 1.37 -2.88; Br 1.82 -1.48 0.32; N -0.23 1.13 1.46; H -1.10 1.30 1.95; H 0.55 1.56 1.94; N -1.60 -0.87 -0.30; H -1.89 -1.74 0.12; H -2.25 -0.55 -1.01; N 0.27 1.15 -1.54; H 0.81 0.78 -2.32; H -1.15 1.27 -2.21; H 0.50 2.13 -1.41"}], "lowest_complexes_found": [{"what": "the reactants' complex", "enthalpy_over_the_free_reactants_at_298_K_kJ_mol": {"ωB97M-V": -62.4, "PW6B95-D3(BJ)": -58.9, "PBE0-D3(BJ)": -60.2, "r²SCAN-D4": -58.3, "range": "4.1 kJ/mol, 7% of their mean size", "signs": "agree"}, "entropy_at_298_K_J_mol_K": -151.9, "parting": ["Ti–Br 2.42 Å, order 0.94", "H–N 1.02 Å, order 0.96"], "forming": ["Ti–N 2.32 Å, order 0.34", "H–Br 3.08 Å, order 0.00"], "charge_on_the_first_reactants_atoms_e": -0.23}]}], "rates": {"°C": [100, 200, 300, 400], "log10_rate_constant_cm3_per_molecule_and_s": {"ωB97M-V": [-21.4, -19.7, -18.6, -17.8], "PW6B95-D3(BJ)": [-22.2, -20.3, -19.1, -18.2], "PBE0-D3(BJ)": [-21.3, -19.1, -17.9, -17.2], "r²SCAN-D4": [-21.4, -19.1, -17.9, -17.2], "CCSD(T)": [-21.9, -20.1, -18.9, -18.0], "range": [0.9, 1.2, 1.2, 1.0]}, "ωB97M-V_log10_chance_per_collision": [-12.2, -10.5, -9.5, -8.7], "ωB97M-V_limited_at_300_°C_by": "a saddle", "ωB97M-V_tunnelling_factor_at_the_highest_saddle": [1.0, 1.0, 1.0, 1.0]}, "run_times": ["search over shapes, conformers and spins, with the learned potential OrbMol-v2, 4 runs (2 to 11 atoms): 12 to 48 s each on 4 vCPUs (AMD EPYC).", "ωB97X-D3(BJ) relaxations and vibrations, and single points in four functionals, in PySCF, 2 runs (9 to 11 atoms): 379 to 747 s each on 8 vCPUs (AMD EPYC).", "ωB97X-D3(BJ) relaxations and vibrations, and single points in four functionals, in PySCF, 2 runs (2 to 4 atoms): 10 to 16 s each on 4 vCPUs (AMD EPYC).", "search for a reaction's path, with the learned potential OrbMol-v2, 2 runs (13 atoms): 294 to 649 s each on 16 vCPUs (AMD EPYC).", "ωB97X-D3(BJ) saddle search and vibrations, and single points in four functionals, in PySCF (13 atoms): 2,561 s on 8 vCPUs (AMD EPYC).", "ωB97X-D3(BJ) relaxation of a complex, its vibrations, and single points in four functionals, in PySCF (13 atoms): 1,070 s on 8 vCPUs (AMD EPYC).", "CCSD(T) in a triple-zeta basis, and MP2 in that and a quadruple-zeta one, in PySCF (13 atoms): 2,190 s on 32 vCPUs (AMD EPYC).", "CCSD(T) in a triple-zeta basis, and MP2 in that and a quadruple-zeta one, in PySCF, 2 runs (9 to 11 atoms): 1,329 to 1,498 s each on 16 vCPUs (AMD EPYC, Intel Xeon).", "CCSD(T) in a triple-zeta basis, and MP2 in that and a quadruple-zeta one, in PySCF, 2 runs (2 to 4 atoms): 6 to 8 s each on 4 vCPUs (AMD EPYC)."]}